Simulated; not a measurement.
{"formula": "BaHf2F10", "space_group": "C2/c", "property": "Bader charges", "method": {"name": "r²SCAN, with Bader's analysis of the density", "program": "our DFT code", "known_error": "In our tests on over 100 crystals, our DFT code's and VASP's mean charges of an element differed by 0.01 e in the median, and by about 0.3 e at most, in perchlorates, where our DFT code's match a calculation with all the electrons."}, "notes": ["A Bader charge is not an oxidation state: in a salt it's usually smaller, and in an alloy it also counts how the atoms share the space.", "Our own script averages the atoms' charges, and gives any maximum of the density on a bond between two like atoms of a non-metal or metalloid to those atoms.", "The values leave out spin–orbit coupling.", "The remaining notes are on the crystal's structure and ground state.", "The gap of a halide in r²SCAN is typically 25 to 35% too narrow, by our tests."], "structure": {"cell": {"a": 6.039, "b": 15.633, "c": 8.733, "beta": 106.63}, "sites": [["Ba", "4e", 0, 0.0688, 0.25], ["Hf", "8f", 0.1879, 0.3439, 0.0978], ["F", "4e", 0, 0.2984, 0.25], ["F", "4e", 0, 0.7983, 0.25], ["F", "8f", 0.1117, 0.3597, 0.5625], ["F", "8f", 0.1492, 0.2071, 0.0698], ["F", "8f", 0.1943, 0.0563, -0.0003], ["F", "8f", 0.2401, 0.4319, 0.2667]], "relaxed_in": "r²SCAN", "starting_structure": "a guess, made by putting other elements into another crystal's structure, and relaxing or resizing it with learned potentials"}, "values": {"mean_charges_e": {"Ba": 1.79, "Hf": 2.92, "F": -0.76}, "mean_basin_volumes_Å3": {"Ba": 24.5, "Hf": 9.6, "F": 15.1}}, "ground_state": {"method": "r²SCAN", "program": "our DFT code", "energy_above_hull_meV_per_atom": 12, "magnetic_order": "none"}, "run_times": {"this_property": ["Our DFT code, r²SCAN single point with Bader charges (26 atoms, 96 k-points): 16 s on 16 vCPUs (AMD EPYC)."]}}